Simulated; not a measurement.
{"formula": "Sr2NpTe4", "space_group": "Pbam", "property": "Bader charges", "method": {"name": "r²SCAN+rVV10, with Bader's analysis of the density", "program": "our DFT code", "known_error": "In our tests on over 100 crystals, our DFT code's and VASP's mean charges of an element differed by 0.01 e in the median, and by about 0.3 e at most, in perchlorates, where our DFT code's match a calculation with all the electrons."}, "notes": ["Sites are numbered by element in the order of the structure's list, and are given only where an element's atoms differ by 0.05 e or more.", "A Bader charge is not an oxidation state: in a salt it's usually smaller, and in an alloy it also counts how the atoms share the space.", "Our own script averages the atoms' charges, and gives any maximum of the density on a bond between two like atoms of a non-metal or metalloid to those atoms.", "The values leave out spin–orbit coupling.", "The remaining notes are on the crystal's structure and ground state.", "A partly filled 5f shell has several states in r²SCAN, and a calculation can end in one that is up to 0.1 eV per atom above the lowest, with another gap and another ranking of the magnetic orders.", "The ground state's moments on neptunium are the spins alone, without the orbital moments that spin–orbit coupling brings. The real moments on neptunium, and their order, may be quite different, or they may vanish.", "Spin–orbit coupling, which is left out, splits the 5f bands of neptunium, and may change the band gap markedly.", "With moments on an open 5f shell, the gap in r²SCAN+rVV10 was typically one to two thirds of HSE06's in our tests, both without spin–orbit coupling, which may narrow them.", "r²SCAN+rVV10 can choose the wrong magnetic order, or give one to a crystal that really has none."], "structure": {"cell": {"a": 8.256, "b": 13.433, "c": 4.653}, "sites": [["Sr", "4g", 0.0936, 0.3169, 0], ["Np", "2b", 0, 0, 0.5], ["Te", "4g", 0.237, 0.0498, 0], ["Te", "4h", 0.1271, 0.7906, 0.5]], "relaxed_in": "r²SCAN+rVV10", "starting_structure": "a guess, made by putting other elements into a known structure and scaling its cell"}, "values": {"mean_charges_e": {"Sr": 1.49, "Np": 1.73, "Te": -1.18}, "charges_of_unlike_sites_e": {"Te1": -1.14, "Te2": -1.21}, "mean_basin_volumes_Å3": {"Sr": 21.0, "Np": 22.6, "Te": 47.9}}, "ground_state": {"method": "r²SCAN+rVV10", "program": "our DFT code", "energy_above_hull_meV_per_atom": null, "magnetic_order": "antiferromagnetic"}, "notes_on_the_results": {"notes": ["The remaining notes are on the crystal's structure and ground state.", "The f electrons can settle in several states here, and a plain start needn't reach the lowest. So after a first relaxation and search of the magnetic orders, our DFT code searched for it, on coarse settings and with no symmetry imposed. The r²SCAN+rVV10 structure and order were then found again, starting from that search's orbitals. A lower state may still exist, as in a larger cell. The crystal isn't compared with competing phases, since their orbitals weren't searched in that way. The ground state wasn't run with spin–orbit coupling."]}, "run_times": {"this_property": ["Our DFT code, r²SCAN+rVV10 single point with Bader charges (28 atoms, 36 k-points, spin-polarised): 6.2 min on 16 vCPUs (Intel Xeon)."]}}